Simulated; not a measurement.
{"property": "nucleation of a metal on a surface: a small cluster", "metal": "W", "atoms": 3, "substrate": "Mo(110), with half a layer of O in threefold hollows (2×1)", "series": ["W clusters on Mo(110), with half a layer of O in threefold hollows (2×1), by the number of atoms", "Clusters of 3 atoms on Mo(110), with half a layer of O in threefold hollows (2×1), by the metal", "Clusters of 3 W atoms, by the substrate"], "slab": "The slab was cut from the bulk crystal, with 4 atomic layers. The lowest 2 are held at the bulk's places. Its cell has 72 atoms. The pattern of O is borrowed from W(110).", "method": "Plane-wave PAW DFT, with a dipole correction, a 3×3 k-mesh and 0.15 eV of Gaussian smearing, from which the energies are extrapolated to none. r²SCAN+rVV10 (cutoff 570 eV) chose the structures. RPBE (510 eV) and PBEsol (510 eV) relaxed those again wherever they give a value, with no wider search. All are on r²SCAN+rVV10's lattice. In the DFT code each final energy had a search for lower electronic states with collinear spins, which doesn't try every magnetic order. There is no spin–orbit, zero-point or thermal term, and no vibrations were calculated. The free atom is in each method's lowest state, which needn't be the real atom's.", "search": "The learned potentials PET-MAD-S v1.6.0 and PET-OMat-S v1.0.0 (with D3) and a third one relaxed 530 random, grown and altered starts, and any that split or came within 4.3 Å of its periodic image was dropped. r²SCAN+rVV10 at 450 eV on a 2×2 k-mesh shifted off Γ began to relax 9 of their low structures, and went on with 1, of which 1 had the full settings. A potential also chose some of the relaxations' steps, but every structure here ends on DFT's own forces (at most 0.06 eV/Å, or 0.08 in the other relaxed methods). In RPBE the lone adatom is a lower one, at another site or spin than the one that is printed, from a separate search for its diffusion in the same cell. The clusters had no such search, so that is left out of the agreement on the binding's sign.", "definitions": "On the learned potentials most of this metal's clusters break bonds of this surface, so flat and heaped ones aren't compared. The energies are of the lowest structure that was met by relaxing clusters onto the surface, and include any reaction, so the binding against free atoms is only a lower bound. A positive binding is a gain.", "known_errors": "This method missed our own marks against measurements. In r²SCAN+rVV10, dimers' binding on metals had a median error of 47% (0.09 eV; always guessing the measured median gives 34%), too strong in 6 of 14, with the right sign in 10 of 11 changes over 0.1 eV. Lone atoms' binding, nearly all on metals, had a median error of 26% (0.53 eV; always guessing the measured median gives 15%), too strong in 21 of 26, with the right sign in 48 of 62 changes over 0.1 eV. Whether the flat cluster of six is the lower gave the observed wetting in 50 of 59 pairs, and wrongly said 'wets' in 9 and 'does not wet' in 0, while guessing that metals alone are wetted gets 50. No nitride, silica or passivated face was among these. A search of twice the effort from another seed, on 5 random pairs of this sort, ended over 0.1 eV lower for 3 of 10 structures and as much higher for 1 (by at most 0.6 eV, or 4% of that one's binding against free atoms).", "doubts": ["Some of these results are doubtful; see the notes after them."], "energies_eV": {"binding per atom, against lone adatoms": {"r²SCAN+rVV10": 1.24, "RPBE": 1.11, "PBEsol": 1.23}, "energy per atom over the bulk metal": {"r²SCAN+rVV10": 1.3, "RPBE": 0.92, "PBEsol": 1.24}, "binding per atom, against free atoms": {"r²SCAN+rVV10": 7.05, "RPBE": 6.74, "PBEsol": 7.9}}, "agreement_on_the_sign": {"binding per atom, against lone adatoms": "all 2 methods agree"}, "structures_in_r²SCAN+rVV10": {"surface_cell_ang": [[10.89, 0.0], [-3.63, 10.27]], "lowest": {"shape": "a line", "distances_between_neighbours_ang": [2.91, 2.92], "each_atom's_nearest_in_the_slab_ang": ["O 1.92, O 1.92", "O 1.82, O 1.88", "O 1.82, O 1.87"], "heights_over_the_clean_slab's_highest_atom_but_H_ang": [0.88, 0.86, 0.85], "slab_bonds_parted": {"Mo–O": 10}, "largest_move_of_a_slab_atom_but_H_ang": 2.35, "bader_charge_e": 3.03, "atoms'_Hirshfeld_moments_muB": [0.0, 0.0, 0.0], "moment_of_the_cell_muB": 0.0, "work_function_eV": 5.12, "binding_within_the_cluster_lifted_off_and_frozen_eV": 3.36, "binding_of_that_frozen_cluster_to_the_slab_eV": 17.78, "distance_to_its_periodic_image_ang": 5.1, "atoms_from_its_middle_ang": ["W 0.00 0.00 0.02", "W 1.11 -2.69 -0.01", "W -1.11 2.70 -0.01"], "nearest_slab_atoms_ang": ["O -2.59 3.75 0.06", "O 2.60 -3.74 0.09", "O -0.28 1.51 1.18", "O 0.26 -1.51 1.18", "Mo -1.82 1.26 -2.02", "Mo 1.83 -1.23 -2.00", "Mo -0.93 -1.28 -2.04", "Mo 0.94 1.31 -2.02", "Mo 0.05 3.87 -2.07", "Mo -0.04 -3.85 -2.08", "Mo 2.83 -3.83 -1.91", "Mo -2.81 3.89 -1.94"]}}, "lone_adatom": {"binding_against_the_free_atom_eV": {"r²SCAN+rVV10": 5.8, "RPBE": 5.63, "PBEsol": 6.67}, "in_r²SCAN+rVV10": {"each_atom's_nearest_in_the_slab_ang": ["O 1.78, O 2.00"], "heights_over_the_clean_slab's_highest_atom_but_H_ang": [0.73], "slab_bonds_parted": {"Mo–O": 2}, "largest_move_of_a_slab_atom_but_H_ang": 1.63, "bader_charge_e": 0.97, "atoms'_Hirshfeld_moments_muB": [0.0], "moment_of_the_cell_muB": 0.0, "work_function_eV": 4.86}}, "free_atom's_unpaired_electrons": {"r²SCAN+rVV10": 6.0, "RPBE": 6.0, "PBEsol": 6.0}, "bulk_metal_cohesive_energy_eV": {"r²SCAN+rVV10": 8.35, "RPBE": 7.66, "PBEsol": 9.14}, "clean_slab_in_r²SCAN+rVV10": {"work_function_eV": 5.16}, "other_runs": "Those of the lone adatom, the clean slab and the other references are in this pair's record of two atoms, and each smaller cluster's in its own.", "notes_on_the_results": {"doubts": ["On the learned potentials, bonds of the slab parted under 94% of the clusters of four that were let down on it. Such structures are many, so a lower one may well have been missed, for the lone adatom too."]}, "run_times": ["relaxations with a learned potential, and not DFT, 2 runs (75 atoms): 11 to 21 s each on one shared H100.", "search for a cluster's structures on the learned potential PET-MAD-S v1.6.0 (75 atoms): 909 s on 8 vCPUs (AMD EPYC).", "search for a cluster's structures on the learned potential PET-OMat-S v1.0.0 (75 atoms): 1,154 s on 8 vCPUs (AMD EPYC).", "r²SCAN+rVV10 points of a first look at a cluster, in the DFT code, 3 runs (75 atoms): 229 to 454 s each on 8 vCPUs (AMD EPYC, Intel Xeon).", "r²SCAN+rVV10 points of a first look at a cluster (first steps chosen on PET-MAD-S v1.6.0, corrected to them), in the DFT code, 5 runs (75 atoms): 257 to 809 s each on 8 vCPUs (AMD EPYC, Intel Xeon).", "r²SCAN+rVV10 points of a first look at a cluster (first steps chosen on PET-OMat-S v1.0.0, corrected to them), in the DFT code (75 atoms): 428 s on 8 vCPUs (AMD EPYC 9755).", "r²SCAN+rVV10 points that relax a cluster (first steps chosen on PET-MAD-S v1.6.0, corrected to them), in the DFT code (75 atoms): 158 s on 8 vCPUs (AMD EPYC).", "r²SCAN+rVV10 points that relax a cluster, with the search for lower states (first steps chosen on PET-MAD-S v1.6.0, corrected to them), in the DFT code (75 atoms): 2,165 s on 16 vCPUs (Intel Xeon Platinum 8375C).", "RPBE points that relax a cluster, with the search for lower states (first steps chosen on PET-MAD-S v1.6.0, corrected to them), in the DFT code (75 atoms): 608 s on 16 vCPUs (Intel Xeon 6975P-C).", "PBEsol points that relax a cluster, with the search for lower states (first steps chosen on PET-MAD-S v1.6.0, corrected to them), in the DFT code (75 atoms): 496 s on 16 vCPUs (Intel Xeon 6975P-C).", "r²SCAN+rVV10 single points of a cluster lifted off its slab, with the search for lower states, in the DFT code (3 atoms): 192 s on 8 vCPUs (AMD EPYC)."]}